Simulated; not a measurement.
{"material": "Pm-3m KZnF₃(100) on I-42d MgSiAs₂(001)", "family": "junctions of semiconductors and insulators", "design": {"substrate": "MgSiAs2", "film": "KZnF3", "fit": 1}, "method": "One abrupt interface between two stoichiometric slabs in vacuum, at 0 K, with the film strained to the substrate. Indices are on the axes of each space group's standard setting. Each crystal was relaxed beforehand in r²SCAN+rVV10 in VASP. The learned potential PET-MAD ranked its faces and endings, and with D3 chose the arrangement, and but for magnetic metals and some other magnets set the film's thinning and inner displacements and each slab's far face, which DFT holds as they are. r²SCAN+rVV10 in our DFT code (PAW, 480 eV, dipole correction) relaxed up to 6 Å on each side of the interface, and the same atoms of each slab alone, for up to three pairs of endings. The values are those of the pair with the highest work of separation less the cost of its two cuts, which is the potential's less what the bare slabs gain in DFT. Band edges are those of the unstrained bulk crystals in HSE06, plus any spin–orbit shift from r²SCAN in VASP, lined up by the atoms' potentials in each slab's middle, and followed to the interface along any field there.", "check_against_measurements": {"summary": "The valence offsets were compared with published measurements on 103 pairs, whatever face was measured, and the conduction offsets on 40, many of them derived from measured gaps. They were 0.91 and 0.93 eV off (root mean square). Half of the valence offsets were within 0.38 eV, but 19 missed by over 1 eV, and the worst by 3.9 eV. Sorted afterwards, those with a face that is said to be made neutral by a partly filled plane, or with a warning of a field, did no better than predicting no change, and those with a gap of over 6 eV were about 1.2 eV off. The work and the dipole are unchecked. About a fifth of the library was added after this comparison: most of its magnets, ordered alloys and semimetals, every crystal of over 24 atoms, and those with Pr, Nd or a noble gas.", "properties": {"valence offset": {"bar": "missed, with a mean error in a change of 0.92 eV, against a bar of 0.35 and 1.76 for predicting no change", "least_change_taken_as_resolved": "0.95 eV"}, "conduction offset": {"bar": "missed, with a mean error in a change of 0.70 eV, against a bar of 0.35 and 1.42 for predicting no change", "least_change_taken_as_resolved": "0.95 eV"}}}, "known_limit": "Our DFT code often warns that a k-mesh, which is shifted off Γ, lacks the crystal's symmetry. For 107 bulk crystals with that warning, the HSE06 gaps were within 0.1 eV of VASP's. Its effect on the slabs is untested.", "warnings": ["Nothing tests how far the two crystals would react in time, or whether this interface could be grown. Other faces, endings or oxygen contents can give very different values."], "caution": "Some of these results are doubtful; see the notes after them.", "substrate": {"formula": "MgSiAs2", "space_group": "I-42d", "lattice_lengths_A": [5.901, 5.901, 10.67], "face": "(001)", "cells_in_the_ending": 1, "outer_planes_before_relaxing": "As, MgSi at 1.3 Å, As₂ at 2.7 Å (the cut goes through a plane of As₂, and leaves it partly filled, with As)", "on_the_relaxed_bare_face": "each element's outermost atom lies at a depth of 0.0 Å for As, 1.3 Å for Mg and 1.6 Å for Si", "hse06_gap_eV": 1.76, "r2scan_rvv10_gap_without_spin_orbit_coupling_eV": 1.47, "spin_orbit_coupling_included": true, "bare_ionisation_energy_eV": 5.82, "bare_electron_affinity_eV": 4.07}, "film": {"formula": "KZnF3", "space_group": "Pm-3m", "lattice_lengths_A": [4.034, 4.034, 4.034], "face": "(100)", "cells_in_the_ending": 1, "outer_planes_before_relaxing": "ZnF₂, KF at 2.0 Å", "on_the_relaxed_bare_face": "each element's outermost atom lies at a depth of 0.0 Å for F, 0.1 Å for Zn and 2.0 Å for K", "note": "The lattice lengths are the unstrained crystal's, and the bare levels the strained film's.", "hse06_gap_eV": 6.38, "r2scan_rvv10_gap_without_spin_orbit_coupling_eV": 4.61, "spin_orbit_coupling_included": true, "bare_ionisation_energy_eV": 8.52, "bare_electron_affinity_eV": 2.14}, "fit": "2 cells of KZnF₃(100) on 1 of MgSiAs₂(001), with [01-1] along [100], in 34.8 Å² and 86 atoms; the film is strained by +3.4% and +3.4% in the plane and −2.1% along its normal", "values": {"valence_offset_eV": -3.28, "conduction_offset_eV": 1.34, "work_of_separation_J_per_m2": 1.47, "shortest_distance_across_A": 1.9, "interface_dipole_eV": -0.58, "alignment": "straddling (type I), with the lower conduction edge in MgSiAs₂ and the higher valence edge in MgSiAs₂"}, "standard_errors": {}, "definitions": {"valence_offset_eV": "The film's valence edge less the substrate's.", "conduction_offset_eV": "The film's conduction edge less the substrate's.", "work_of_separation_J_per_m2": "The energy to part the interface into two relaxed slabs, with the film still strained.", "shortest_distance_across_A": "The shortest distance between an atom of the substrate and one of the film.", "interface_dipole_eV": "How far joining raises the film's levels against the substrate's, from where a common vacuum level puts them."}, "search": ["the learned potential PET-MAD, with D3's dispersion, relaxed 32 placings of 2 pairs of endings, and has a work of separation of 1.35 J/m² for this one", "MgSiAs₂ ends, before relaxing and in one cell of its face, in As, MgSi at 1.3 Å, As₂ at 2.7 Å (the cut goes through a plane of As₂, and leaves it partly filled, with As)", "KZnF₃ ends, before relaxing and in one cell of its face, in ZnF₂, KF at 2.0 Å"], "other_endings": ["in the same DFT with KZnF₃ ending in KF, ZnF₂ at 2.0 Å, which ranks 1.03 J/m² behind: valence offset −4.33 eV, conduction offset +0.29 eV, dipole −3.12 eV and work of separation 0.45 J/m², with a bare ionisation energy of 7.04 eV for KZnF₃ and F–Mg nearest across (its joined cell's furthest atom, of As, moved 1.96 Å; less sure, for a rearranged joined cell)"], "bonding": "shortest distance across 1.90 Å (F–Mg, the film's atom first); contacts within 1.17 times their covalent radii and 0.7 Å of both atoms' shortest: F–Mg 5.7 per nm² at 1.90–1.92 Å, Zn–As 2.9 per nm² at 2.43 Å, Zn–Si 2.9 per nm² at 2.49 Å", "structure": {"cell_A": [[5.901, 0.0, 0.0], [0.0, 5.901, 0.0], [0.0, 0.0, 57.6]], "symbols": "As Mg Si As As Mg Si As As Mg Si As As Mg Si As As Mg Si As As Mg Si As As Mg Si As As Mg Si As As Mg Si As K F Zn F F K F Zn F F K F Zn F F K F Zn F F K F Zn F F K F Zn F F K F Zn F F K F Zn F F K F Zn F F K F Zn F F", "substrate_atoms": 36, "positions_from_the_learned_potential_A": [[1.15, 3.68, 7.28], [0.34, 5.65, 8.7], [2.47, 3.3, 8.98], [1.7, 1.44, 10.14], [4.2, 4.5, 10.04], [5.84, 2.93, 11.39], [2.97, 0.0, 11.51], [4.43, 1.27, 12.82], [1.45, 4.61, 12.77], [2.95, 2.95, 14.13], [0.0, 0.0, 14.13], [4.64, 4.43, 15.46], [1.26, 1.48, 15.46], [2.95, 0.0, 16.79], [0.0, 2.95, 16.79], [1.48, 4.21, 18.13], [4.43, 1.69, 18.13], [0.0, 0.0, 19.46], [2.95, 2.95, 19.46], [1.69, 1.48, 20.79], [4.21, 4.43, 20.79], [0.0, 2.95, 22.13], [2.95, 0.0, 22.13], [4.43, 1.26, 23.46], [1.48, 4.64, 23.46], [2.95, 2.95, 24.8], [0.0, 0.0, 24.8], [4.63, 4.42, 26.16], [1.28, 1.48, 26.1], [2.92, 0.03, 27.51], [5.89, 2.9, 27.44], [1.43, 4.21, 28.86], [4.5, 1.6, 28.82], [5.78, 1.92, 31.18], [3.4, 3.24, 30.1], [5.45, 4.5, 30.44], [2.95, 5.53, 50.1], [2.94, 2.58, 50.32], [2.94, 2.57, 48.38], [4.42, 4.05, 48.32], [1.47, 4.05, 48.32], [2.94, 5.52, 46.34], [2.94, 2.57, 46.39], [2.94, 2.57, 44.42], [4.42, 4.05, 44.42], [1.47, 4.05, 44.42], [2.94, 5.52, 42.44], [2.94, 2.57, 42.44], [2.94, 2.57, 40.47], [4.42, 4.05, 40.47], [1.47, 4.05, 40.47], [2.94, 5.52, 38.49], [2.94, 2.57, 38.49], [2.94, 2.57, 36.49], [4.42, 4.05, 36.46], [1.48, 4.05, 36.48], [2.92, 5.6, 34.68], [2.84, 2.31, 34.46], [2.93, 2.79, 32.49], [4.39, 4.05, 33.22], [1.48, 4.08, 32.99], [5.9, 2.58, 50.1], [5.89, 5.53, 50.32], [5.89, 5.52, 48.38], [1.47, 1.1, 48.32], [4.42, 1.1, 48.32], [5.89, 2.57, 46.34], [5.89, 5.53, 46.39], [5.89, 5.52, 44.42], [1.47, 1.1, 44.42], [4.42, 1.1, 44.42], [5.89, 2.57, 42.44], [5.89, 5.52, 42.44], [5.89, 5.52, 40.47], [1.47, 1.1, 40.47], [4.42, 1.1, 40.47], [5.89, 2.57, 38.49], [5.89, 5.52, 38.49], [5.89, 5.53, 36.55], [1.47, 1.11, 36.62], [4.41, 1.11, 36.55], [0.03, 2.53, 34.74], [0.1, 5.8, 34.58], [5.84, 5.3, 32.71], [1.38, 1.28, 32.11], [4.63, 1.2, 32.51]], "relaxed_positions_A": [[1.15, 3.68, 7.28], [0.34, 5.65, 8.7], [2.47, 3.3, 8.98], [1.7, 1.44, 10.14], [4.2, 4.5, 10.04], [5.84, 2.93, 11.39], [2.97, 0.0, 11.51], [4.43, 1.27, 12.82], [1.45, 4.61, 12.77], [2.95, 2.95, 14.13], [0.0, 0.0, 14.13], [4.64, 4.43, 15.46], [1.26, 1.48, 15.46], [2.95, 0.0, 16.79], [0.0, 2.95, 16.79], [1.48, 4.21, 18.13], [4.43, 1.69, 18.13], [0.0, 0.0, 19.46], [2.95, 2.95, 19.46], [1.69, 1.48, 20.79], [4.21, 4.43, 20.79], [0.0, 2.95, 22.13], [2.95, 0.0, 22.13], [4.43, 1.26, 23.46], [1.48, 4.64, 23.46], [2.95, 2.95, 24.8], [0.0, 0.0, 24.8], [4.62, 4.43, 26.16], [1.29, 1.48, 26.09], [2.91, 0.04, 27.52], [5.89, 2.89, 27.43], [1.42, 4.2, 28.87], [4.5, 1.61, 28.82], [5.79, 1.83, 31.17], [3.4, 3.25, 30.12], [5.47, 4.45, 30.49], [2.97, 5.53, 50.12], [2.96, 2.58, 50.34], [2.96, 2.58, 48.4], [4.44, 4.06, 48.34], [1.49, 4.06, 48.34], [2.97, 5.53, 46.36], [2.97, 2.58, 46.41], [2.97, 2.58, 44.44], [4.44, 4.06, 44.44], [1.49, 4.06, 44.44], [2.97, 5.53, 42.46], [2.97, 2.58, 42.46], [2.97, 2.58, 40.49], [4.44, 4.06, 40.49], [1.49, 4.06, 40.49], [2.97, 5.53, 38.51], [2.97, 2.58, 38.51], [2.96, 2.57, 36.51], [4.44, 4.06, 36.49], [1.5, 4.06, 36.52], [2.93, 5.61, 34.69], [2.86, 2.3, 34.52], [2.97, 2.78, 32.53], [4.41, 4.05, 33.28], [1.52, 4.08, 33.04], [5.92, 2.58, 50.12], [5.91, 5.53, 50.34], [5.92, 5.53, 48.4], [1.49, 1.11, 48.34], [4.44, 1.11, 48.34], [5.92, 2.58, 46.36], [5.92, 5.53, 46.41], [5.92, 5.53, 44.44], [1.49, 1.11, 44.44], [4.44, 1.11, 44.44], [5.92, 2.58, 42.46], [5.92, 5.53, 42.46], [5.92, 5.53, 40.49], [1.49, 1.11, 40.49], [4.44, 1.11, 40.49], [5.92, 2.58, 38.51], [5.92, 5.53, 38.51], [5.92, 5.54, 36.56], [1.49, 1.11, 36.66], [4.44, 1.11, 36.59], [0.05, 2.53, 34.75], [0.14, 5.81, 34.61], [5.88, 5.29, 32.74], [1.38, 1.25, 32.19], [4.62, 1.19, 32.55]], "largest_force_eV_per_A": 0.058}, "notes_on_the_results": {"warnings": ["MgSiAs₂'s bare levels, and so the dipole, are those of its partly filled plane, and may be far from a real surface's. So may the line-up, where the crystals hardly bond.", "The slab of KZnF₃ carries a field, by which its levels are put 0.22 eV lower at the interface than in its middle. The values are less sure for that.", "The joined cell has rearranged, moving an atom of Mg in MgSiAs₂ by 2.1 Å, and another search could end elsewhere."]}, "run_times": ["structure search with the learned potential PET-MAD and D3 (86 atoms): 366 s on 16 vCPUs (Intel Xeon).", "r²SCAN+rVV10 potentials and edges of a bulk crystal in our DFT code, 2 runs (5 to 8 atoms): 6 to 14 s each on 16 vCPUs (AMD EPYC, Intel Xeon).", "HSE06 band edges of a bulk crystal in our DFT code, 2 runs (5 to 8 atoms): 7 to 16 s each on 16 vCPUs (AMD EPYC).", "r²SCAN+rVV10 relaxation of a slab in our DFT code, 5 runs (36 to 86 atoms): 27 to 912 s each on 16 vCPUs (AMD EPYC, Intel Xeon).", "r²SCAN+rVV10 single point of a slab in our DFT code, 5 runs (36 to 86 atoms): 15 to 148 s each on 16 vCPUs (AMD EPYC, Intel Xeon)."]}